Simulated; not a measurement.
{"reaction": "W(NH2)3Br2 + NH3 → W(NH2)4Br + HBr", "what": "Protolysis in the gas: the NH2 of NH3 takes the place of Br on W, and that leaves with its H.", "about": "One reaction of two uncharged molecules in the gas. The first is a precursor for atomic layer or chemical vapour deposition, a fragment of one or the product of its earlier exchanges, and the other a co-reactant, etchant, by-product or radical that it may meet. Such reactions run where doses overlap, and are only analogues of those on a surface. The reaction was listed by rule, so the same pair may react faster in another way, and its molecules may never have been made. Each is taken as a monomer, though some, such as BH3 and many of Al's, dimerise. Formulas show which atoms are joined, and no multiple bonds.", "method": {"program": "PySCF 2.15.1, in Gaussian basis sets with density fitting. Elements beyond Kr have scalar-relativistic core potentials, and lighter ones no relativity.", "search": "The learned potential OrbMol-v2 searched each molecule's shapes, conformers and spins. It sought the path from random guesses with the bonds half made, and by drawing the free molecules together, and followed each saddle down on both sides. Isomers of one complex are taken to interconvert freely.", "structures": "The lowest few forms of each molecule and the lowest path's saddles were relaxed in ωB97X-D3(BJ), in def2-TZVP with def2-SVP on C and H. So were that path's intermediates, and the reactants' complex and the deepest one where the potential binds them by over 34 kJ/mol, in one whole spin. That functional also gave the harmonic vibrations (by finite differences), the dipoles, the Mayer bond orders and the Hirshfeld charges, whose free atoms are spherical, spin-restricted Hartree–Fock ones.", "energies": "Single points on those structures in def2-TZVPD, with no counterpoise correction. ωB97M-V is the main method, and each molecule has the spin that is lowest in it. Open shells are unrestricted, and so is a singlet saddle, pair's complex or molecule with a partly filled d shell, where ωB97X-D3(BJ) finds that lower. Those states were tested for stability only in that functional, from which the others start. The d⁰ molecules of Cr, Ru and Os were tested too, unless a doubt says otherwise, but are taken as open shells only where all four functionals prefer that by 8 kJ/mol or more, since exact exchange favours it. Other singlet molecules are restricted and untested. r²SCAN has no exact exchange, and usually puts barriers too low. Spin–orbit coupling is left out, but for the levels of free O, OH and halogen atoms, which are from separate first-order PBE0 runs in our DFT code.", "CCSD(T)": "On restricted Hartree–Fock orbitals with a frozen core, in def2-TZVPP, plus MP2's change on going to def2-QZVPP. It isn't extrapolated to a complete basis. Transition metals' outer s and p shells, and the d shells of Ga to Br and In to I, are correlated in these valence bases with no counterpoise correction, which overbinds their saddles and complexes (by up to 26 kJ/mol, or 39%, in a few tests in MP2).", "thermal_terms": "Ideal gases at 1 bar, of rigid rotors with unscaled harmonic vibrations, each in one conformer. The entropy of modes under about 100 cm⁻¹ is damped by Grimme's formula. All the methods share these terms.", "rates": "Transition-state theory from the free reactants over each saddle, with Eckart's tunnelling. That is in series with their meeting, as hard spheres 5 Å across, and with the products' parting, by detailed balance with such a meeting (or for a single product, with its falling apart at kT/h). They're forward rates, in the limit of high pressure, with any complex in a steady state. An error of 10 kJ/mol changes one eightfold at 300 °C. The shared entropies' error can be tenfold too, and isn't in the spread."}, "known_errors": ["Against measurements on small molecules, ωB97M-V missed three of our five marks. Its reaction enthalpies are off by 7 kJ/mol on average (8%) in 27 cases with no transition metal, which passed, and by 20 (24%) in 14 with one, which missed. Its 16 rates of abstraction are off threefold on average, which passed. Its 12 other rates are off twentyfold, and their changes between like cases by 106%, which missed. The worst are its only two of transition metals: Ti(NMe2)4 with NH3 is ten million times too slow, for no known reason, and Fe(CO)4 with H2, which changes spin, 20,000 times too fast. Its 20 activation energies are off by 7 kJ/mol (42%), which missed. In that order CCSD(T), which lacks that Ti case, is off by 6%, 16%, elevenfold, eightfold and 21%. Four more cases have no calculated rate. Nearly all the rates are of silanes and germanes, and none is of Mo, W, Ru, Rh or Ir, nor of an exchange between centres, a silylation, an addition to an oxo or a transfer of O.", "In 47 random cases with a rate, most of them small, a separate search from other random starts gave one over ten times higher in 1 (2%), by 300,000 times, and over ten times lower in 2.", "DFT refines only the potential's lowest saddle for a stage, unless that fails. "], "molecules": {"W(NH2)3Br2": {"spin": "doublet", "reacting_bonds": ["W–Br 2.49 Å, order 0.90"], "charges_e": ["W +0.57"], "dipole_D": 1.99, "symmetry_number": 2}, "NH3": {"spin": "singlet", "reacting_bonds": ["H–N 1.01 Å, order 1.00"], "dipole_D": 1.7, "symmetry_number": 3}, "W(NH2)4Br": {"spin": "doublet", "reacting_bonds": ["W–N 1.95 Å, order 1.20"], "charges_e": ["W +0.62"], "dipole_D": 5.29, "symmetry_number": 1}, "HBr": {"spin": "singlet", "reacting_bonds": ["H–Br 1.42 Å, order 0.99"], "dipole_D": 0.95, "symmetry_number": 1}}, "reaction_enthalpy_at_298_K_kJ_mol": {"ωB97M-V": 63.2, "PW6B95-D3(BJ)": 71.3, "PBE0-D3(BJ)": 70.9, "r²SCAN-D4": 68.1, "CCSD(T)": 65.1, "range": "8.1 kJ/mol, 12% of their mean size", "signs": "agree"}, "of_which_zero_point_kJ_mol": -12.6, "reaction_entropy_at_298_K_J_mol_K": 12.4, "ωB97M-V_reaction_free_energy_at_1_bar_kJ_mol": {"100 °C": 58.3, "200 °C": 56.4, "300 °C": 54.3, "400 °C": 51.9}, "paths": [{"whole_spin": "doublet", "tries": 248, "path": "The lowest found. A lower one may exist.", "stages": [{"saddle_between": "the reactants' complex and the products' complex, by descents on the potential, whose saddle is like this one", "imaginary_mode_cm-1": "192i", "enthalpy_over_the_free_reactants_at_298_K_kJ_mol": {"ωB97M-V": 39.9, "PW6B95-D3(BJ)": 44.1, "PBE0-D3(BJ)": 31.8, "r²SCAN-D4": 27.9, "range": "16.2 kJ/mol, 45% of their mean size", "signs": "agree"}, "of_which_zero_point_kJ_mol": -7.6, "entropy_at_298_K_J_mol_K": -137.7, "parting": ["W–Br 3.94 Å, order 0.08", "H–N 1.57 Å, order 0.20"], "forming": ["W–N 2.02 Å, order 0.93", "H–Br 1.54 Å, order 0.76"], "charge_on_the_first_reactants_atoms_e": -0.07, "spin_on_them": 0.98, "structure_Å": "W 0.00 0.00 0.00; Br 1.59 -0.50 3.57; Br 1.00 -1.30 -1.94; N -0.68 1.11 1.42; H -1.29 1.92 1.31; H -0.42 0.98 2.39; N -0.84 -1.63 0.60; H -1.53 -1.67 1.33; H -0.70 -2.51 0.12; N -0.89 1.12 -1.30; H -0.84 0.93 -2.29; H -1.54 1.87 -1.10; N 1.90 0.34 0.61; H 2.16 1.29 0.86; H 1.83 -0.20 2.08; H 2.64 -0.09 0.07"}], "lowest_complexes_found": [{"what": "the reactants' complex", "enthalpy_over_the_free_reactants_at_298_K_kJ_mol": {"ωB97M-V": -61.2, "PW6B95-D3(BJ)": -60.3, "PBE0-D3(BJ)": -62.2, "r²SCAN-D4": -62.0, "range": "1.9 kJ/mol, 3% of their mean size", "signs": "agree"}, "entropy_at_298_K_J_mol_K": -144.2, "parting": ["W–Br 2.51 Å, order 0.89", "H–N 1.02 Å, order 0.95"], "forming": ["W–N 2.35 Å, order 0.39", "H–Br 2.76 Å, order 0.00"], "charge_on_the_first_reactants_atoms_e": -0.22, "spin_on_them": 1.0}]}], "rates": {"°C": [100, 200, 300, 400], "log10_rate_constant_cm3_per_molecule_and_s": {"ωB97M-V": [-19.3, -17.9, -17.0, -16.4], "PW6B95-D3(BJ)": [-19.9, -18.4, -17.4, -16.7], "PBE0-D3(BJ)": [-18.9, -17.2, -16.3, -15.7], "r²SCAN-D4": [-18.5, -16.8, -16.0, -15.4], "range": [1.4, 1.6, 1.4, 1.3]}, "ωB97M-V_log10_chance_per_collision": [-10.0, -8.7, -7.9, -7.2], "ωB97M-V_limited_at_300_°C_by": "a saddle", "ωB97M-V_tunnelling_factor_at_the_highest_saddle": [1.0, 1.0, 1.0, 1.0]}, "doubts": ["An open 5d shell has strong spin–orbit coupling, which is left out, and can move these energies by tens of kJ/mol."], "run_times": ["search over shapes, conformers and spins, with the learned potential OrbMol-v2, 4 runs (2 to 14 atoms): 12 to 69 s each on 4 vCPUs (AMD EPYC).", "ωB97X-D3(BJ) relaxations and vibrations, and single points in four functionals, in PySCF, 2 runs (12 to 14 atoms): 2,182 to 2,895 s each on 8 vCPUs (AMD EPYC, Intel Xeon).", "ωB97X-D3(BJ) relaxations and vibrations, and single points in four functionals, in PySCF, 2 runs (2 to 4 atoms): 10 to 16 s each on 4 vCPUs (AMD EPYC).", "search for a reaction's path, with the learned potential OrbMol-v2, 2 runs (16 atoms): 346 to 627 s each on 16 vCPUs (AMD EPYC, Intel Xeon).", "ωB97X-D3(BJ) saddle search and vibrations, and single points in four functionals, in PySCF (16 atoms): 1,495 s on 16 vCPUs (AMD EPYC).", "ωB97X-D3(BJ) relaxation of a complex, its vibrations, and single points in four functionals, in PySCF (16 atoms): 1,797 s on 16 vCPUs (AMD EPYC).", "CCSD(T) in a triple-zeta basis, and MP2 in that and a quadruple-zeta one, in PySCF, 2 runs (12 to 14 atoms): 12,599 to 12,999 s each on 32 vCPUs (AMD EPYC).", "CCSD(T) in a triple-zeta basis, and MP2 in that and a quadruple-zeta one, in PySCF, 2 runs (2 to 4 atoms): 6 to 8 s each on 4 vCPUs (AMD EPYC)."]}